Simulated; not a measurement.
{"formula": "FrEuPS4", "space_group": "P2_1/m", "property": "magnetic ground state among collinear orders", "method": {"name": "r²SCAN+rVV10", "program": "dft", "known_error": "On compounds whose moments are Eu's in our tests, it told rightly whether a magnet has a net moment or is an antiferromagnet in 40 of 65, gave a net moment to 25 of the 51 antiferromagnets, and gave moments to all 6 that have no magnetic order."}, "notes": ["The moments are spins alone, and a site's is that within a sphere whose radius is about 0.4 of its atom's shortest bond.", "The values with spin–orbit coupling rest on a further run, with no atom moved and the spins started along c. All the others leave it out.", "Nearly all the compounds of Fr from which the hull is built are copies of like elements' compounds, so a missing competing phase is likelier than usual.", "r²SCAN can make the volume of a compound of divalent Eu 5% too small.", "r²SCAN puts europium's filled 4f states too high, so the real gap may be much wider than r²SCAN's.", "The ground state's two gaps alone don't show whether spin–orbit coupling has inverted the bands.", "With spin–orbit coupling a gap in r²SCAN+rVV10 is usually too narrow, unless the bands are inverted, so it needn't be nearer the real one than the gap without."], "caution": "Some of these results are doubtful; see the notes after them.", "structure": {"cell": {"a": 6.239, "b": 6.776, "c": 9.799, "beta": 111.51}, "sites": [["Fr", "2e", 0.1792, 0.25, 0.4159], ["Eu", "2e", 0.2854, 0.25, 0.969], ["P", "2e", 0.6721, 0.25, 0.8127], ["S", "2e", 0.8574, 0.25, 0.0348], ["S", "2e", 0.8788, 0.25, 0.6944], ["S", "4f", 0.4657, 0.0045, 0.7709]], "relaxed_in": "r²SCAN+rVV10", "starting_structure": "a guess, made by putting other elements into another crystal's structure, with its cell estimated from like compounds, by learned potentials and a fit to DFT's volumes"}, "values": {"magnetic_order": "ferromagnetic", "kind_of_order_is_decided_in_this_method": false, "net_moment_μB_per_formula_unit": 7.0, "magnetisation_T": 0.42, "site_moments_μB": {"Eu": 6.84}, "with_spin_orbit": {"sizes_of_spin_moments_μB": {"Eu": 6.8}, "net_spin_moment_μB_per_formula_unit": 6.97}, "without_it_on_the_same_k_points": {"sizes_of_spin_moments_μB": {"Eu": 6.84}, "net_spin_moment_μB_per_formula_unit": 7.0}, "list_of_orders": [{"order": "parallel spins", "energy_meV_per_magnetic_atom": 0}, {"order": "spins opposed in none of the Eu–Eu pairs at 4.22 Å, none at 5.11 Å, none at 6.24 Å, none at 6.78 Å and all at 9.20 Å", "energy_meV_per_magnetic_atom": 0.0}, {"order": "spins opposed in none of the Eu–Eu pairs at 4.22 Å, all at 5.11 Å, all at 6.24 Å, none at 6.78 Å and all at 9.20 Å", "energy_meV_per_magnetic_atom": 0.2}, {"order": "spins opposed in none of the Eu–Eu pairs at 4.22 Å, all at 5.11 Å, all at 6.24 Å, none at 6.78 Å and none at 9.20 Å", "energy_meV_per_magnetic_atom": 0.3}, {"order": "spins opposed in half of the Eu–Eu pairs at 4.22 Å, half at 5.11 Å, all at 6.24 Å, all at 6.78 Å and half at 9.20 Å", "energy_meV_per_magnetic_atom": 1.6}]}, "ground_state": {"method": "r²SCAN+rVV10", "program": "dft", "energy_above_hull_meV_per_atom": 0}, "notes_on_the_results": {"notes": ["By their coarse meshes of k-points, the list's energies can be several meV off.", "The magnetic order is undecided, since the lowest states are too close to rank with confidence. One of them has opposed spins and no net moment, and the values are for another. The pairs that S bridges at over 140° are Eu–S–Eu at 6.24 Å (158°) and 6.78 Å (151°).", "This is the lowest state found from 15 collinear starts. The list's distances and energies, per Eu, are from rougher runs with fewer k-points, on the structure relaxed from parallel spins. With the full k-points, and relaxed only where that promised a gain, the best other state lies within 0.1 meV per Eu of it. In the rougher runs, an opposed order at +3.1 meV per Eu has a gap in r²SCAN+rVV10 that is 0.07 eV wider than parallel spins'. The list leaves out further states, from +1.6 up."]}}